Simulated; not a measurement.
{"property": "binding of a point defect to a dislocation", "host": "Nb", "host_structure": "bcc", "dislocation": "1/2⟨111⟩ screw dislocation", "burgers_vector": "1/2⟨111⟩, 2.83 Å long", "line": "⟨111⟩", "defect": "Sn in place of Nb", "series": ["Substitutes for Nb, and its vacancy, at the 1/2⟨111⟩ screw dislocation in Nb, by defect", "Sn in place of Nb at the dislocations of Nb, by dislocation", "Substitutional Sn at the 1/2⟨111⟩ screw dislocation in bcc elements, by host"], "definition": "The defect's energy in the perfect crystal less that at its best place found at the core, each over the same cell without it, so that a positive value means attraction. The defect is defined by the atoms added and removed, and may take any shape.", "cell": "A periodic cell of 405 atoms, 8.5 Å long along the line, has two straight dislocations of opposite sign. Each lies 20 Å from the nearest other, and the cell was strained to cancel its mean normal stresses across the line, which leaves shear stresses of up to 0.1 GPa. One dislocation takes the defect.", "method": "Plane-wave PAW DFT in our DFT code, at 0 K, with no vibrations or spin–orbit coupling. Every run has a cutoff of 330 eV (the middle of its fade, and below the program's default for many elements) and Gaussian smearing of 0.25 eV. PBEsol relaxed the structures, at its own lattice. The values in r²SCAN and RPBE are single points on those, scaled to each one's own volume. Each supercell's energy follows our DFT code's search for lower electronic states, magnetic ones included. The reference is a perfect supercell of 216 atoms with the same length along the line. Forces are under 0.02 eV/Å, with the atoms over 11 Å across the line from the defect held, on a 1×1×2 k-mesh that is shifted by a quarter step. Half-shifted meshes of 2×2×7 and 3×3×7 in the two cells, run from the same moments with no new search, change PBEsol's binding by +0.09 eV, which is added to each method's value. They also decide between places within 0.08 eV.", "search": "At the core the learned potential PET-MAD made 31 relaxations, from unlike sites and from random leaps. DFT relaxed 6 structures: the lowest of those and some sites picked for their strain or bonding. The perfect crystal was searched likewise, with 1 in DFT.", "known_errors": "This kind of calculation narrowly missed its check against measurements. r²SCAN gave 9 of 13 bindings within a factor of 1.5 (median error 18%), while H in Al, N in Fe, O in Ta and Ag in Al were 36 to 70% too weak. Differences between like cases had 13 of 16 signs right, but a median error of 53%, where 50% was allowed. That covers only the hosts Al, Fe, Ni, Cu, Ag, Ta and W. In a test with embedded-atom potentials, this cell bound a vacancy 1% more strongly in W and 7% more strongly in Fe than a cell over twice as wide. In 5 DFT repeats, a line at least half as long again changed the binding by 0.015 eV (3%) on average. In 11 random cases, a search twice as wide and from another seed changed none by over 0.03 eV (3%). On nine bindings in Al, Cu, Mo and W, eight of them in smaller cells, r²SCAN in VASP differed by 0.012 eV (2%) on average, and by at most 0.035 eV (9%). On 27 in Al, Nb and Ta it differed by 0.029 eV (4%) on average, and most for Fe, whose moments differed too: by 0.12 eV (14%) in Ta, and by 0.23 eV in Nb, where our DFT code found no binding. In 58 tests of r²SCAN, PBEsol and RPBE on small cells, these settings gave forces within 0.5% of those at 600 eV with the default cores.", "doubts": ["Some of these results are doubtful; see the notes after them."], "binding_energy_eV": {"PBEsol": -0.07, "r²SCAN": -0.09, "RPBE": -0.04}, "agreement": "All find repulsion. They span 0.05 eV, or 75% of their mean size.", "by_place": {"about": "PBEsol's binding at each unlike place that it relaxed, on the relaxations' mesh, plus the finer meshes' change of the best place's binding. So the other rows can be 0.1 eV off.", "columns": ["x from the core's middle (Å)", "y", "the clean site's volume (% over the crystal's)", "nearest atoms", "binding (eV)"], "rows": [[-2.6, 1.8, 0.8, "12 Nb at 2.81–3.23 Å", -0.07], [9.7, -9.7, 0.1, "14 Nb at 2.86–3.28 Å", 0.06, "between the dislocations"], [1.5, 8.8, -0.6, "14 Nb at 2.85–3.34 Å", -0.07], [-5.3, -2.9, 0.3, "14 Nb at 2.86–3.38 Å", -0.09], [-1.2, -0.6, 2.8, "12 Nb at 2.82–3.34 Å", -0.15], [-3.9, -0.5, 0.8, "13 Nb at 2.85–3.39 Å", -0.17]]}, "structures_in_PBEsol": {"about": "Of the main states. Atoms are given in Å from the guest, with z along the line, and at the core y normal to {110}. The crystal's nearest neighbours are 2.83 Å apart. A Löwdin charge depends on its basis, and suits only a comparison of the two places.", "clean_core": {"atoms_unlike_the_crystal's_by_common_neighbour_analysis_in_2.83_ang_of_line": {"other": 3}}, "at_the_core": {"ang_from_the_core's_middle": 3.2, "clean_site's_Voronoi_volume_percent_over_the_crystal's": 0.8, "nearest_atoms": "12 Nb at 2.81–3.23 Å", "ang_off_its_site": 0.12, "host_atoms_that_moved_over_0.3_bonds": 0, "Lowdin_charge_e": -0.36, "moment_added_to_the_cell_muB": 0.0, "atoms": ["Sn 0.00 0.00 0.00", "Nb -2.68 -0.03 -0.87", "Nb -1.24 2.38 0.88", "Nb 0.13 -0.10 2.84", "Nb 0.15 -0.06 -2.84", "Nb 2.84 -0.09 0.38", "Nb 1.47 -2.44 -0.33", "Nb 1.51 2.25 -1.31", "Nb -1.23 -2.42 1.33", "Nb -1.23 -2.35 -1.53", "Nb 1.46 2.22 1.54", "Nb -2.54 -0.05 1.99", "Nb -1.17 2.27 -1.98", "Nb 2.92 -0.09 -2.48", "Nb 1.51 -2.52 2.54"]}, "in_the_perfect_crystal": {"nearest_atoms": "14 Nb at 2.87–3.26 Å", "ang_off_its_site": 0.0, "host_atoms_that_moved_over_0.3_bonds": 0, "Lowdin_charge_e": -0.37, "moment_added_to_the_cell_muB": 0.0, "atoms": ["Sn 0.00 0.00 0.00", "Nb 0.00 0.00 -2.87", "Nb 0.00 0.00 2.87", "Nb -1.37 2.38 0.96", "Nb 1.37 -2.38 -0.97", "Nb 2.74 0.00 0.97", "Nb -2.74 0.00 -0.97", "Nb -1.37 -2.38 0.97", "Nb 1.38 2.38 -0.97", "Nb 2.66 0.00 -1.88", "Nb -2.66 0.00 1.88", "Nb -1.33 -2.30 -1.88", "Nb 1.33 2.30 1.88", "Nb -1.33 2.30 -1.88", "Nb 1.33 -2.30 1.88"]}}, "notes_on_the_results": {"doubts": ["The defect is hardly bound or is repelled, so the value is only that of the best place tried, 3 Å from the core's middle, and would tend to zero farther out."]}, "run_times": ["PBEsol relaxation of the host alone in the dipole's cell, with a search for lower electronic states, in our DFT code (405 atoms): 86 s on one H200.", "a search of a defect's sites and shapes, with the learned potential PET-MAD, 2 runs (216 to 405 atoms): 80 to 94 s each on 16 vCPUs (AMD EPYC).", "PBEsol relaxation of the defect in the dipole's cell, with a search for lower electronic states, in our DFT code, 6 runs (405 atoms): 76 to 80 s each on one H100.", "PBEsol single point of the host alone in the dipole's cell, on a finer mesh, in our DFT code (405 atoms): 27 s on one H200.", "PBEsol single point of the defect in the dipole's cell, on a finer mesh, in our DFT code, 3 runs (405 atoms): 28 to 29 s each on one H100.", "r²SCAN single point of the defect in the dipole's cell, with a search for lower electronic states, in our DFT code (405 atoms): 124 s on one H100.", "r²SCAN single point of the host alone in the dipole's cell, with a search for lower electronic states, in our DFT code (405 atoms): 124 s on one H100.", "RPBE single point of the defect in the dipole's cell, with a search for lower electronic states, in our DFT code (405 atoms): 68 s on one H100.", "RPBE single point of the host alone in the dipole's cell, with a search for lower electronic states, in our DFT code (405 atoms): 76 s on one H200.", "PBEsol relaxation of the host alone in the perfect supercell, with a search for lower electronic states, in our DFT code (216 atoms): 707 s on 16 vCPUs (AMD EPYC).", "PBEsol relaxation of the defect in the perfect supercell, with a search for lower electronic states, in our DFT code (216 atoms): 28 s on one H100.", "PBEsol single point of the host alone in the perfect supercell, on a finer mesh, in our DFT code (216 atoms): 22 s on one H200.", "PBEsol single point of the defect in the perfect supercell, on a finer mesh, in our DFT code (216 atoms): 20 s on one H100.", "r²SCAN single point of the defect in the perfect supercell, with a search for lower electronic states, in our DFT code (216 atoms): 41 s on one H100.", "r²SCAN single point of the host alone in the perfect supercell, with a search for lower electronic states, in our DFT code (216 atoms): 1,597 s on 16 vCPUs (AMD EPYC).", "RPBE single point of the defect in the perfect supercell, with a search for lower electronic states, in our DFT code (216 atoms): 26 s on one H100.", "RPBE single point of the host alone in the perfect supercell, with a search for lower electronic states, in our DFT code (216 atoms): 891 s on 16 vCPUs (AMD EPYC)."]}